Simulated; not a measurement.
{"material": "P6₃mc CdS(11-20) on I4/mmm Ca₄P₂O(001)", "family": "junctions of semiconductors and insulators", "design": {"substrate": "Ca4P2O", "film": "CdS", "fit": 1}, "method": "One abrupt interface between two stoichiometric slabs in vacuum, at 0 K, with the film strained to the substrate. Indices are on the axes of each space group's standard setting. Each crystal was relaxed beforehand in r²SCAN+rVV10 in VASP. The learned potential PET-MAD ranked its faces and endings, and with D3 chose the arrangement, and but for magnetic metals and some other magnets set the film's thinning and inner displacements and each slab's far face, which DFT holds as they are. r²SCAN+rVV10 in our DFT code (PAW, 480 eV, dipole correction) relaxed up to 6 Å on each side of the interface, and the same atoms of each slab alone, for up to three pairs of endings. The values are those of the pair with the highest work of separation less the cost of its two cuts, which is the potential's less what the bare slabs gain in DFT. Band edges are those of the unstrained bulk crystals in HSE06, plus any spin–orbit shift from r²SCAN in VASP, lined up by the atoms' potentials in each slab's middle, and followed to the interface along any field there.", "check_against_measurements": {"summary": "The valence offsets were compared with published measurements on 103 pairs, whatever face was measured, and the conduction offsets on 40, many of them derived from measured gaps. They were 0.91 and 0.93 eV off (root mean square). Half of the valence offsets were within 0.38 eV, but 19 missed by over 1 eV, and the worst by 3.9 eV. Sorted afterwards, those with a face that is said to be made neutral by a partly filled plane, or with a warning of a field, did no better than predicting no change, and those with a gap of over 6 eV were about 1.2 eV off. The work and the dipole are unchecked. About a fifth of the library was added after this comparison: most of its magnets, ordered alloys and semimetals, every crystal of over 24 atoms, and those with Pr, Nd or a noble gas.", "properties": {"valence offset": {"bar": "missed, with a mean error in a change of 0.92 eV, against a bar of 0.35 and 1.76 for predicting no change", "least_change_taken_as_resolved": "0.95 eV"}, "conduction offset": {"bar": "missed, with a mean error in a change of 0.70 eV, against a bar of 0.35 and 1.42 for predicting no change", "least_change_taken_as_resolved": "0.95 eV"}}}, "known_limit": "Our DFT code often warns that a k-mesh, which is shifted off Γ, lacks the crystal's symmetry. For 107 bulk crystals with that warning, the HSE06 gaps were within 0.1 eV of VASP's. Its effect on the slabs is untested.", "warnings": ["Nothing tests how far the two crystals would react in time, or whether this interface could be grown. Other faces, endings or oxygen contents can give very different values."], "caution": "Some of these results are doubtful; see the notes after them.", "substrate": {"formula": "Ca4P2O", "space_group": "I4/mmm", "lattice_lengths_A": [4.483, 4.483, 15.008], "face": "(001)", "cells_in_the_ending": 1, "outer_planes_before_relaxing": "Ca, P at 0.6 Å, Ca₂O at 2.6 Å", "on_the_relaxed_bare_face": "each element's outermost atom lies at a depth of 0.0 Å for Ca, 0.4 Å for P and 2.5 Å for O", "hse06_gap_eV": 2.04, "r2scan_rvv10_gap_without_spin_orbit_coupling_eV": 1.58, "spin_orbit_coupling_included": false, "bare_ionisation_energy_eV": 3.95, "bare_electron_affinity_eV": 1.91}, "film": {"formula": "CdS", "space_group": "P6_3mc", "lattice_lengths_A": [4.149, 4.149, 6.761], "face": "(11-20)", "cells_in_the_ending": 1, "outer_planes_before_relaxing": "Cd₂S₂, Cd₂S₂ at 2.1 Å", "on_the_relaxed_bare_face": "each element's outermost atom lies at a depth of 0.0 Å for S and 0.6 Å for Cd", "note": "The lattice lengths are the unstrained crystal's, and the bare levels the strained film's.", "hse06_gap_eV": 2.19, "r2scan_rvv10_gap_without_spin_orbit_coupling_eV": 1.59, "spin_orbit_coupling_included": true, "bare_ionisation_energy_eV": 6.7, "bare_electron_affinity_eV": 4.51}, "fit": "2 cells of CdS(11-20) on 5 of Ca₄P₂O(001), with [1-10-1] along [2-10], in 100.5 Å² and 177 atoms; the film is strained by +4.8% and −1.4% in the plane and −1.6% along its normal", "values": {"valence_offset_eV": -1.0, "conduction_offset_eV": -0.84, "work_of_separation_J_per_m2": 0.87, "shortest_distance_across_A": 2.48, "interface_dipole_eV": 1.75, "alignment": "staggered (type II), with the lower conduction edge in CdS and the higher valence edge in Ca₄P₂O"}, "standard_errors": {}, "definitions": {"valence_offset_eV": "The film's valence edge less the substrate's.", "conduction_offset_eV": "The film's conduction edge less the substrate's.", "work_of_separation_J_per_m2": "The energy to part the interface into two relaxed slabs, with the film still strained.", "shortest_distance_across_A": "The shortest distance between an atom of the substrate and one of the film.", "interface_dipole_eV": "How far joining raises the film's levels against the substrate's, from where a common vacuum level puts them."}, "search": ["the learned potential PET-MAD, with D3's dispersion, relaxed 32 placings, and has a work of separation of 0.95 J/m² for this one", "Ca₄P₂O ends, before relaxing and in one cell of its face, in Ca, P at 0.6 Å, Ca₂O at 2.6 Å", "CdS ends, before relaxing and in one cell of its face, in Cd₂S₂, Cd₂S₂ at 2.1 Å"], "other_endings": [], "bonding": "shortest distance across 2.48 Å (Cd–P, the film's atom first); contacts within 1.17 times their covalent radii and 0.7 Å of both atoms' shortest: Cd–P 4.0 per nm² at 2.48–2.71 Å, S–Ca 7.0 per nm² at 2.62–2.96 Å, Cd–Ca 3.0 per nm² at 3.28–3.32 Å", "structure": {"cell_A": [[4.483, 8.966, 0.0], [-8.966, 4.483, 0.0], [0.0, 0.0, 51.84]], "symbols": "Ca P Ca Ca O P Ca Ca P Ca Ca O P Ca Ca P Ca Ca O P Ca Ca P Ca Ca O P Ca Ca P Ca Ca O P Ca Ca P Ca Ca O P Ca Ca P Ca Ca O P Ca Ca P Ca Ca O P Ca Ca P Ca Ca O P Ca Ca P Ca Ca O P Ca Ca P Ca Ca O P Ca Ca P Ca Ca O P Ca Ca P Ca Ca O P Ca Ca P Ca Ca O P Ca Ca P Ca Ca O P Ca Cd Cd S S Cd Cd S S Cd Cd S S Cd Cd S S Cd Cd S S Cd Cd S S Cd Cd S S Cd Cd S S Cd Cd S S Cd Cd S S Cd Cd S S Cd Cd S S Cd Cd S S Cd Cd S S Cd Cd S S Cd Cd S S Cd Cd S S Cd Cd S S", "substrate_atoms": 105, "positions_from_the_learned_potential_A": [[-4.48, 4.49, 6.61], [-2.25, 6.72, 7.06], [-2.24, 4.48, 9.12], [-4.49, 6.72, 9.12], [-4.48, 4.48, 9.08], [-2.24, 6.72, 11.18], [-0.0, 8.97, 11.74], [-2.24, 6.72, 14.04], [-4.48, 4.48, 14.6], [-4.48, 6.72, 16.64], [-2.24, 4.48, 16.64], [-2.24, 6.72, 16.64], [-4.48, 4.48, 18.69], [-2.24, 6.72, 19.24], [-4.48, 4.48, 21.55], [-2.24, 6.72, 22.11], [-2.21, 4.49, 24.18], [-4.45, 6.75, 24.22], [-4.46, 4.51, 24.15], [-2.04, 6.7, 26.21], [-0.06, 8.99, 26.83], [-4.48, 8.97, 6.61], [-2.25, 11.21, 7.06], [-2.24, 8.96, 9.12], [-4.49, 11.21, 9.12], [-4.48, 8.96, 9.08], [-2.24, 11.21, 11.18], [-4.48, 4.48, 11.74], [-2.24, 11.21, 14.04], [-4.48, 8.97, 14.6], [-4.48, 11.21, 16.64], [-2.24, 8.97, 16.64], [-2.24, 11.21, 16.64], [-4.48, 8.97, 18.69], [-2.24, 11.21, 19.24], [-4.48, 8.97, 21.55], [-2.24, 11.21, 22.11], [-2.27, 8.97, 24.2], [-4.49, 11.16, 24.22], [-4.47, 8.95, 23.86], [-2.14, 11.32, 26.02], [-4.55, 4.37, 26.66], [0.0, 0.01, 6.61], [-6.73, 6.72, 7.06], [-6.73, 4.48, 9.12], [-0.0, 2.24, 9.12], [4.48, 8.96, 9.08], [-6.72, 6.72, 11.18], [-4.48, 8.97, 11.74], [-6.72, 6.72, 14.04], [0.0, 0.0, 14.6], [0.0, 2.24, 16.64], [-6.72, 4.48, 16.64], [-6.72, 6.72, 16.64], [0.0, 0.0, 18.69], [-6.72, 6.72, 19.24], [-8.97, 4.48, 21.55], [-6.72, 6.72, 22.11], [-6.74, 4.5, 24.11], [0.01, 2.24, 24.12], [4.44, 8.97, 24.12], [-6.63, 6.56, 26.36], [-4.28, 7.78, 28.07], [0.0, 4.49, 6.61], [2.24, 6.72, 7.06], [2.24, 4.48, 9.12], [-0.0, 6.72, 9.12], [-0.0, 4.48, 9.08], [2.24, 6.72, 11.18], [4.48, 8.97, 11.74], [2.24, 6.72, 14.04], [0.0, 4.48, 14.6], [0.0, 6.72, 16.64], [-6.72, 8.97, 16.64], [2.24, 6.72, 16.64], [0.0, 4.48, 18.69], [2.24, 6.72, 19.24], [0.0, 4.48, 21.55], [2.24, 6.72, 22.11], [-6.65, 9.01, 24.17], [0.01, 6.74, 24.1], [0.05, 4.45, 24.18], [2.13, 6.81, 26.11], [4.09, 8.94, 26.55], [0.0, 8.97, 6.61], [-2.25, 2.24, 7.06], [2.24, 8.96, 9.12], [-0.0, 11.21, 9.12], [-0.0, 8.96, 9.08], [-2.24, 2.24, 11.18], [-0.0, 4.48, 11.74], [-2.24, 2.24, 14.04], [0.0, 8.97, 14.6], [-4.48, 2.24, 16.64], [2.24, 8.97, 16.64], [-2.24, 2.24, 16.64], [0.0, 8.97, 18.69], [-2.24, 2.24, 19.24], [0.0, 8.97, 21.55], [-2.24, 2.24, 22.11], [2.18, 8.92, 24.04], [-0.02, 11.21, 24.06], [-0.04, 8.99, 23.97], [-2.38, 2.21, 26.16], [0.31, 4.59, 26.66], [-8.31, 5.11, 44.63], [-4.2, 10.22, 44.62], [-1.87, 9.71, 45.23], [3.57, 7.79, 45.23], [2.22, 8.26, 43.16], [-1.07, 10.9, 43.16], [-5.25, 8.51, 43.08], [-6.45, 4.38, 43.08], [-7.85, 4.91, 41.01], [-4.46, 9.78, 41.01], [-1.91, 9.61, 41.08], [3.66, 7.73, 41.07], [2.25, 8.25, 39.01], [-1.1, 10.86, 39.01], [-5.28, 8.46, 39.01], [-6.4, 4.35, 39.01], [-7.83, 4.88, 36.97], [-4.46, 9.74, 36.97], [-1.91, 9.58, 36.97], [3.69, 7.71, 36.97], [2.25, 8.25, 34.93], [-1.1, 10.86, 34.93], [-5.28, 8.46, 34.93], [-6.4, 4.35, 34.93], [-7.86, 4.79, 32.88], [-4.5, 9.65, 32.82], [-1.96, 9.58, 32.93], [3.65, 7.62, 32.89], [2.31, 8.28, 30.86], [-1.12, 10.82, 30.92], [-5.27, 8.4, 30.7], [-6.42, 4.36, 30.82], [-7.44, 5.8, 28.84], [-3.17, 11.22, 28.29], [-1.93, 9.17, 29.08], [4.14, 8.39, 29.1], [-1.59, 7.36, 44.63], [-1.96, 3.5, 44.62], [0.38, 2.99, 45.23], [-3.15, 5.55, 45.23], [-4.5, 6.02, 43.16], [1.17, 4.17, 43.16], [-3.01, 1.79, 43.08], [0.28, 6.62, 43.08], [-1.13, 7.15, 41.01], [-2.21, 3.05, 41.01], [0.33, 2.89, 41.08], [-3.06, 5.49, 41.07], [-4.47, 6.0, 39.01], [1.14, 4.14, 39.01], [-3.03, 1.73, 39.01], [0.33, 6.59, 39.01], [-1.11, 7.12, 36.97], [-2.22, 3.02, 36.97], [0.33, 2.85, 36.97], [-3.04, 5.47, 36.97], [-4.47, 6.0, 34.93], [1.14, 4.14, 34.93], [-3.03, 1.73, 34.93], [0.33, 6.59, 34.93], [-1.03, 7.2, 32.87], [-2.19, 2.99, 32.88], [0.34, 2.79, 32.94], [-2.9, 5.46, 33.0], [-4.57, 6.0, 31.26], [1.23, 4.3, 31.13], [-3.09, 1.72, 30.83], [0.33, 6.68, 30.74], [-1.34, 6.5, 28.82], [-2.3, 2.74, 28.67], [0.09, 3.43, 29.07], [-3.51, 5.21, 29.06]], "relaxed_positions_A": [[-4.48, 4.49, 6.61], [-2.25, 6.72, 7.06], [-2.24, 4.48, 9.12], [-4.49, 6.72, 9.12], [-4.48, 4.48, 9.08], [-2.24, 6.72, 11.18], [0.0, 8.97, 11.74], [-2.24, 6.72, 14.04], [-4.48, 4.48, 14.6], [-4.48, 6.72, 16.64], [-2.24, 4.48, 16.64], [-2.24, 6.72, 16.64], [-4.48, 4.48, 18.69], [-2.24, 6.72, 19.24], [-4.48, 4.48, 21.55], [-2.24, 6.72, 22.11], [-2.21, 4.49, 24.17], [-4.46, 6.76, 24.21], [-4.46, 4.51, 24.15], [-2.04, 6.71, 26.21], [-0.08, 9.0, 26.8], [-4.48, 8.97, 6.61], [-2.25, 11.21, 7.06], [-2.24, 8.96, 9.12], [-4.49, 11.21, 9.12], [-4.48, 8.96, 9.08], [-2.24, 11.21, 11.18], [-4.48, 4.48, 11.74], [-2.24, 11.21, 14.04], [-4.48, 8.97, 14.6], [-4.48, 11.21, 16.64], [-2.24, 8.97, 16.64], [-2.24, 11.21, 16.64], [-4.48, 8.97, 18.69], [-2.24, 11.21, 19.24], [-4.48, 8.97, 21.55], [-2.24, 11.21, 22.11], [-2.27, 8.97, 24.17], [-4.49, 11.16, 24.21], [-4.47, 8.95, 23.85], [-2.13, 11.31, 26.02], [-4.55, 4.36, 26.64], [0.0, 0.01, 6.61], [-6.73, 6.72, 7.06], [-6.73, 4.48, 9.12], [-0.0, 2.24, 9.12], [4.48, 8.96, 9.08], [-6.72, 6.72, 11.18], [-4.48, 8.97, 11.74], [-6.72, 6.72, 14.04], [0.0, 0.0, 14.6], [0.0, 2.24, 16.64], [-6.72, 4.48, 16.64], [-6.72, 6.72, 16.64], [0.0, 0.0, 18.69], [-6.72, 6.72, 19.24], [-8.97, 4.48, 21.55], [-6.72, 6.72, 22.11], [-6.74, 4.49, 24.1], [0.01, 2.24, 24.11], [4.44, 8.97, 24.13], [-6.63, 6.56, 26.37], [-4.26, 7.76, 28.06], [0.0, 4.49, 6.61], [2.24, 6.72, 7.06], [2.24, 4.48, 9.12], [-0.0, 6.72, 9.12], [-0.0, 4.48, 9.08], [2.24, 6.72, 11.18], [4.48, 8.97, 11.74], [2.24, 6.72, 14.04], [0.0, 4.48, 14.6], [0.0, 6.72, 16.64], [-6.72, 8.97, 16.64], [2.24, 6.72, 16.64], [0.0, 4.48, 18.69], [2.24, 6.72, 19.24], [0.0, 4.48, 21.55], [2.24, 6.72, 22.11], [-6.66, 9.02, 24.16], [0.01, 6.74, 24.09], [0.05, 4.45, 24.18], [2.11, 6.82, 26.09], [4.07, 8.93, 26.55], [0.0, 8.97, 6.61], [-2.25, 2.24, 7.06], [2.24, 8.96, 9.12], [-0.0, 11.21, 9.12], [-0.0, 8.96, 9.08], [-2.24, 2.24, 11.18], [0.0, 4.48, 11.74], [-2.24, 2.24, 14.04], [0.0, 8.97, 14.6], [-4.48, 2.24, 16.64], [2.24, 8.97, 16.64], [-2.24, 2.24, 16.64], [0.0, 8.97, 18.69], [-2.24, 2.24, 19.24], [0.0, 8.97, 21.55], [-2.24, 2.24, 22.11], [2.18, 8.92, 24.03], [-0.01, 11.21, 24.05], [-0.04, 8.99, 23.98], [-2.37, 2.21, 26.17], [0.31, 4.58, 26.66], [-8.31, 5.12, 44.65], [-4.2, 10.23, 44.64], [-1.86, 9.72, 45.25], [3.57, 7.8, 45.25], [2.23, 8.27, 43.18], [-1.06, 10.91, 43.18], [-5.25, 8.52, 43.1], [-6.44, 4.39, 43.1], [-7.85, 4.92, 41.03], [-4.45, 9.79, 41.02], [-1.9, 9.62, 41.1], [3.67, 7.74, 41.09], [2.26, 8.25, 39.03], [-1.1, 10.87, 39.03], [-5.27, 8.46, 39.03], [-6.39, 4.35, 39.03], [-7.83, 4.89, 36.99], [-4.46, 9.75, 36.99], [-1.91, 9.58, 36.99], [3.69, 7.72, 36.99], [2.26, 8.25, 34.95], [-1.1, 10.87, 34.95], [-5.27, 8.46, 34.95], [-6.39, 4.35, 34.95], [-7.87, 4.79, 32.89], [-4.49, 9.66, 32.81], [-1.95, 9.58, 32.96], [3.65, 7.62, 32.92], [2.32, 8.29, 30.85], [-1.14, 10.83, 30.92], [-5.25, 8.39, 30.72], [-6.43, 4.36, 30.85], [-7.44, 5.82, 28.81], [-3.15, 11.21, 28.28], [-1.91, 9.16, 29.11], [4.16, 8.39, 29.11], [-1.59, 7.36, 44.65], [-1.95, 3.5, 44.64], [0.38, 3.0, 45.25], [-3.15, 5.56, 45.25], [-4.5, 6.03, 43.18], [1.18, 4.18, 43.18], [-3.01, 1.8, 43.1], [0.28, 6.63, 43.1], [-1.12, 7.16, 41.03], [-2.21, 3.06, 41.02], [0.34, 2.89, 41.1], [-3.06, 5.5, 41.09], [-4.47, 6.01, 39.03], [1.14, 4.15, 39.03], [-3.03, 1.74, 39.03], [0.33, 6.6, 39.03], [-1.1, 7.13, 36.99], [-2.22, 3.02, 36.99], [0.33, 2.86, 36.99], [-3.03, 5.48, 36.99], [-4.47, 6.01, 34.95], [1.14, 4.15, 34.95], [-3.03, 1.74, 34.95], [0.33, 6.6, 34.95], [-1.03, 7.2, 32.86], [-2.19, 2.99, 32.87], [0.34, 2.79, 32.97], [-2.89, 5.46, 33.03], [-4.55, 5.98, 31.26], [1.24, 4.3, 31.13], [-3.09, 1.71, 30.85], [0.34, 6.67, 30.77], [-1.32, 6.5, 28.82], [-2.31, 2.74, 28.67], [0.07, 3.45, 29.1], [-3.51, 5.21, 29.07]], "largest_force_eV_per_A": 0.054}, "notes_on_the_results": {"warnings": ["The joined cell has rearranged, moving an atom of Ca in Ca₄P₂O by 1.8 Å and an atom of Cd in CdS by 2.0 Å, and another search could end elsewhere.", "The crystals have begun to react or mix, and the values include that. These atoms have lost at least half of their shortest bonds to their own crystal, and are bonded to the other: 1 Ca of Ca₄P₂O (from O to S)."]}, "run_times": ["structure search with the learned potential PET-MAD and D3 (177 atoms): 347 s on 16 vCPUs (AMD EPYC).", "r²SCAN+rVV10 potentials and edges of a bulk crystal in our DFT code, 2 runs (4 to 7 atoms): 5 s each on 16 vCPUs (AMD EPYC, Intel Xeon).", "HSE06 band edges of a bulk crystal in our DFT code, 2 runs (4 to 7 atoms): 6 to 23 s each on 16 vCPUs (AMD EPYC, Intel Xeon).", "r²SCAN+rVV10 relaxation of a slab in our DFT code, 3 runs (72 to 177 atoms): 59 to 616 s each on 16 vCPUs (Intel Xeon).", "r²SCAN+rVV10 single point of a slab in our DFT code, 3 runs (72 to 177 atoms): 27 to 258 s each on 16 vCPUs (AMD EPYC, Intel Xeon)."]}